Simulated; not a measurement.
{"formula": "Rb2GaTe3O12", "space_group": "R-3m", "property": "band gap", "method": {"name": "HSE06, without phonons or spin–orbit coupling", "program": "dft", "known_error": "We have no test on such magnets, and in our tests on 44 magnetic insulators of 3d metals HSE06 missed the measured gap by 0.7 eV on average."}, "notes": ["The least direct gap is taken within one spin.", "HSE06's band edges were sought on its k-mesh, at points where the ground state's bands lie at or near their edges, and where its own levels pointed to a narrower gap. So a place that symmetry doesn't fix is usually taken from those bands, and is only rough.", "HSE06 with spin–orbit coupling isn't set up here for magnets.", "Spin–orbit coupling, which is left out, may change this gap.", "Coordinates of k are in the reciprocal axes of the conventional cell.", "The remaining notes are on the crystal's structure and ground state.", "Without a U, r²SCAN can turn an insulating oxide or halide with moments into a metal.", "r²SCAN can give a metal moments that are too large, or that the real one lacks, and can choose the wrong order."], "structure": {"cell": {"a": 7.223, "c": 17.12}, "sites": [["Rb", "6c", 0, 0, 0.371], ["Ga", "3a", 0, 0, 0], ["Te", "9d", 0.5, 0, 0.5], ["O", "18h", 0.1331, 0.8669, 0.9396], ["O", "18h", 0.1314, 0.8686, 0.191]], "relaxed_in": "r²SCAN", "starting_structure": "a guess, made by putting other elements into another crystal's structure, and relaxing or resizing it with learned potentials"}, "values": {"band_gap_eV": 0.09, "gap_type": "indirect", "valence_top_at": "zone-boundary point k = (0, 0.5, 1)", "conduction_bottom_at": "near k = (0.25, 0, 0.25)", "least_direct_gap_eV": 0.3, "least_direct_gap_at": "zone-boundary point k = (0, 0, 1.5)", "band_gap_with_spin_orbit_eV": null, "sizes_of_the_largest_moments_within_atomic_spheres_μB": {"O": 0.14}}, "ground_state": {"method": "r²SCAN", "program": "dft", "energy_above_hull_meV_per_atom": 11, "band_gap_eV": 0.0, "band_gap_with_spin_orbit_eV": 0.0, "magnetic_order": "ferromagnetic"}, "notes_on_the_results": {"notes": ["Both edges belong to the minority spin.", "The remaining notes are on the crystal's structure and ground state.", "The ground state's Fermi level lies about 0.2 eV below a gap of about 1.7 eV, with 1 hole between them for every 18 atoms."]}, "run_times": {"this_property": ["HSE06 single point with band energies, 3 runs (18 atoms, 4×4×4 k-mesh, spin-polarised): from 2.2 min (bands at 3 k-points) to 3.0 min (bands at 6 k-points) on 16 vCPUs (Intel Xeon), summing to 7.6 min."]}}